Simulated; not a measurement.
{"material": "I4mm BaSrTi₂O₆(100) [perovskite (110)] on F-43m ScPdSb(110)", "family": "junctions of semiconductors and insulators", "design": {"substrate": "ScPdSb", "film": "BaSrTi2O6", "fit": 1}, "method": "One abrupt interface between two stoichiometric slabs in vacuum, at 0 K, with the film strained to the substrate. Indices are on the axes of each space group's standard setting. Each crystal was relaxed beforehand in r²SCAN+rVV10 in VASP. The learned potential PET-MAD ranked its faces and endings, and with D3 chose the arrangement, and but for magnetic metals and some other magnets set the film's thinning and inner displacements and each slab's far face, which DFT holds as they are. r²SCAN+rVV10 in our DFT code (PAW, 480 eV, dipole correction) relaxed up to 6 Å on each side of the interface, and the same atoms of each slab alone, for up to three pairs of endings. The values are those of the pair with the highest work of separation less the cost of its two cuts, which is the potential's less what the bare slabs gain in DFT. Band edges are those of the unstrained bulk crystals in HSE06, plus any spin–orbit shift from r²SCAN in VASP, lined up by the atoms' potentials in each slab's middle, and followed to the interface along any field there.", "check_against_measurements": {"summary": "The valence offsets were compared with published measurements on 103 pairs, whatever face was measured, and the conduction offsets on 40, many of them derived from measured gaps. They were 0.91 and 0.93 eV off (root mean square). Half of the valence offsets were within 0.38 eV, but 19 missed by over 1 eV, and the worst by 3.9 eV. Sorted afterwards, those with a face that is said to be made neutral by a partly filled plane, or with a warning of a field, did no better than predicting no change, and those with a gap of over 6 eV were about 1.2 eV off. The work and the dipole are unchecked. About a fifth of the library was added after this comparison: most of its magnets, ordered alloys and semimetals, every crystal of over 24 atoms, and those with Pr, Nd or a noble gas.", "properties": {"valence offset": {"bar": "missed, with a mean error in a change of 0.92 eV, against a bar of 0.35 and 1.76 for predicting no change", "least_change_taken_as_resolved": "0.95 eV"}, "conduction offset": {"bar": "missed, with a mean error in a change of 0.70 eV, against a bar of 0.35 and 1.42 for predicting no change", "least_change_taken_as_resolved": "0.95 eV"}}}, "known_limit": "Our DFT code often warns that a k-mesh, which is shifted off Γ, lacks the crystal's symmetry. For 107 bulk crystals with that warning, the HSE06 gaps were within 0.1 eV of VASP's. Its effect on the slabs is untested.", "warnings": ["BaSrTi₂O₆ is a small ordered cell, which stands for a crystal whose mixed atoms are usually disordered. Its gap and band edges may differ from a random one's by a few tenths of an eV.", "Nothing tests how far the two crystals would react in time, or whether this interface could be grown. Other faces, endings or oxygen contents can give very different values."], "caution": "Some of these results are doubtful; see the notes after them.", "substrate": {"formula": "ScPdSb", "space_group": "F-43m", "lattice_lengths_A": [6.328, 6.328, 6.328], "face": "(110)", "cells_in_the_ending": 1, "outer_planes_before_relaxing": "ScPdSb, ScPdSb at 2.2 Å", "on_the_relaxed_bare_face": "each element's outermost atom lies at a depth of 0.0 Å for Sb, 0.3 Å for Sc and 0.3 Å for Pd", "hse06_gap_eV": 0.4, "r2scan_rvv10_gap_without_spin_orbit_coupling_eV": 0.33, "spin_orbit_coupling_included": true, "bare_ionisation_energy_eV": 3.98, "bare_electron_affinity_eV": 3.58}, "film": {"formula": "BaSrTi2O6", "space_group": "I4mm", "lattice_lengths_A": [5.577, 5.577, 7.928], "face": "(100)", "cells_in_the_ending": 1, "outer_planes_before_relaxing": "O₂, BaSrTi₂O₂ at 1.4 Å, O₄ at 2.8 Å (the cut goes through a plane of O₄, and leaves it partly filled, with O₂)", "on_the_relaxed_bare_face": "each element's outermost atom lies at a depth of 0.0 Å for O, 0.9 Å for Ba, 1.2 Å for Ti and 1.2 Å for Sr", "note": "The lattice lengths are the unstrained crystal's, and the bare levels the strained film's.", "hse06_gap_eV": 3.31, "r2scan_rvv10_gap_without_spin_orbit_coupling_eV": 2.23, "spin_orbit_coupling_included": true, "bare_ionisation_energy_eV": 7.11, "bare_electron_affinity_eV": 3.8}, "fit": "2 cells of BaSrTi₂O₆(100) on 3 of ScPdSb(110), with [001] along [1-1-2], in 84.9 Å² and 230 atoms; the film is strained by −1.7% and −2.2% in the plane and +1.6% along its normal", "values": {"valence_offset_eV": -3.38, "conduction_offset_eV": -0.48, "work_of_separation_J_per_m2": 1.59, "shortest_distance_across_A": 1.95, "interface_dipole_eV": -0.26, "alignment": "a broken gap (type III), with the lower conduction edge in BaSrTi₂O₆ and the higher valence edge in ScPdSb"}, "standard_errors": {"valence_offset_eV": 0.2, "conduction_offset_eV": 0.2, "interface_dipole_eV": 0.2}, "definitions": {"valence_offset_eV": "The film's valence edge less the substrate's.", "conduction_offset_eV": "The film's conduction edge less the substrate's.", "work_of_separation_J_per_m2": "The energy to part the interface into two relaxed slabs, with the film still strained.", "shortest_distance_across_A": "The shortest distance between an atom of the substrate and one of the film.", "interface_dipole_eV": "How far joining raises the film's levels against the substrate's, from where a common vacuum level puts them.", "standard_errors": "Rough allowances for tied endings, a field in a slab, charge in r²SCAN's bands or a semimetal's gap on the k-mesh. They aren't statistical, and leave out the method's own error."}, "search": ["the learned potential PET-MAD, with D3's dispersion, relaxed 32 placings, and has a work of separation of 1.72 J/m² for this one", "ScPdSb ends, before relaxing and in one cell of its face, in ScPdSb, ScPdSb at 2.2 Å", "BaSrTi₂O₆ ends, before relaxing and in one cell of its face, in O₂, BaSrTi₂O₂ at 1.4 Å, O₄ at 2.8 Å (the cut goes through a plane of O₄, and leaves it partly filled, with O₂)", "BaSrTi₂O₆'s indices are on its ordered cell's axes, and its (100) is the (110) face of its parent perovskite"], "other_endings": [], "bonding": "shortest distance across 1.95 Å (O–Sc, the film's atom first); contacts within 1.17 times their covalent radii and 0.7 Å of both atoms' shortest: O–Sc 4.7 per nm² at 1.95–2.04 Å, O–Pd 1.2 per nm² at 2.28 Å, Ba–Pd 1.2 per nm² at 3.24 Å, Ti–Pd 1.2 per nm² at 3.40 Å, Sr–Sb 2.4 per nm² at 3.41–3.45 Å, Ba–Sb 1.2 per nm² at 3.70 Å", "structure": {"cell_A": [[4.475, 6.328, 0.0], [-8.949, 6.328, 0.0], [0.0, 0.0, 56.0]], "symbols": "Sc Pd Sb Sc Pd Sb Sc Pd Sb Sc Pd Sb Sc Pd Sb Sc Pd Sb Sc Pd Sb Sc Pd Sb Sc Pd Sb Sc Pd Sb Sc Pd Sb Sc Pd Sb Sc Pd Sb Sc Pd Sb Sc Pd Sb Sc Pd Sb Sc Pd Sb Sc Pd Sb Sc Pd Sb Sc Pd Sb Sc Pd Sb Sc Pd Sb Sc Pd Sb Sc Pd Sb Sc Pd Sb Sc Pd Sb Sc Pd Sb Sc Pd Sb Sc Pd Sb Sc Pd Sb O O Ba Sr Ti Ti O O O O O O Ba Sr Ti Ti O O O O O O Ba Sr Ti Ti O O O O O O Ba Sr Ti Ti O O O O O O Ba Sr Ti Ti O O O O O O Ba Sr Ti Ti O O O O O O Ba Sr Ti Ti O O O O O O Ba Sr Ti Ti O O O O O O Ba Sr Ti Ti O O O O O O Ba Sr Ti Ti O O O O O O Ba Sr Ti Ti O O O O O O Ba Sr Ti Ti O O O O O O Ba Sr Ti Ti O O O O O O Ba Sr Ti Ti O O O O", "substrate_atoms": 90, "positions_from_the_learned_potential_A": [[-2.23, 9.43, 7.59], [-4.47, 7.83, 7.57], [-2.23, 6.23, 7.31], [-4.47, 6.32, 9.67], [-2.24, 11.07, 9.73], [-4.47, 9.5, 9.69], [-2.24, 9.49, 11.94], [-4.47, 7.91, 11.94], [-2.24, 6.33, 11.94], [-4.47, 6.33, 14.17], [-2.24, 11.07, 14.17], [-4.47, 9.49, 14.17], [-2.24, 9.49, 16.41], [-4.47, 7.91, 16.41], [-2.24, 6.33, 16.41], [-4.47, 6.33, 18.65], [-6.71, 4.75, 18.65], [-4.47, 9.49, 18.65], [-2.24, 9.49, 20.88], [-4.47, 7.91, 20.88], [-2.24, 6.33, 20.88], [-4.47, 6.31, 23.11], [-2.24, 11.07, 23.12], [-4.47, 9.5, 23.08], [-2.24, 9.49, 25.39], [-4.47, 7.9, 25.28], [-2.22, 6.34, 25.36], [-4.46, 6.36, 27.56], [-2.23, 10.98, 27.52], [-4.51, 9.48, 27.51], [-6.71, 9.43, 7.59], [0.01, 1.5, 7.57], [-6.7, 6.23, 7.31], [-4.47, 12.65, 9.67], [2.24, 4.74, 9.73], [0.0, 3.17, 9.69], [2.24, 3.16, 11.94], [-0.0, 1.58, 11.94], [-6.71, 6.33, 11.94], [-8.95, 6.33, 14.17], [2.24, 4.75, 14.17], [0.0, 3.16, 14.17], [2.24, 3.16, 16.41], [0.0, 1.58, 16.41], [-6.71, 6.33, 16.41], [0.0, 0.0, 18.65], [2.24, 4.75, 18.65], [0.0, 3.16, 18.65], [-6.71, 9.49, 20.88], [0.0, 1.58, 20.88], [-6.71, 6.33, 20.88], [-4.47, 12.65, 23.1], [2.23, 4.75, 23.09], [-0.01, 3.17, 23.09], [-6.72, 9.43, 25.24], [0.0, 1.57, 25.29], [-6.71, 6.33, 25.36], [4.4, 6.25, 27.55], [2.2, 4.61, 27.24], [0.04, 3.06, 27.61], [-2.23, 3.11, 7.59], [0.01, 7.83, 7.57], [2.25, 6.23, 7.31], [0.0, 6.32, 9.67], [-2.24, 4.74, 9.73], [-4.47, 3.17, 9.69], [-2.24, 3.16, 11.94], [0.0, 7.91, 11.94], [2.24, 6.33, 11.94], [0.0, 6.33, 14.17], [-2.24, 4.75, 14.17], [-4.47, 3.16, 14.17], [-2.24, 3.16, 16.41], [0.0, 7.91, 16.41], [2.24, 6.33, 16.41], [-0.0, 6.33, 18.65], [-2.24, 4.75, 18.65], [-4.47, 3.16, 18.65], [-2.24, 3.16, 20.88], [0.0, 7.91, 20.88], [2.24, 6.33, 20.88], [-0.02, 6.35, 23.14], [-2.24, 4.75, 23.12], [-0.0, 9.49, 23.14], [-2.23, 3.16, 25.38], [-0.02, 7.93, 25.42], [2.21, 6.39, 25.28], [0.2, 6.42, 27.82], [-2.24, 4.66, 27.44], [-4.48, 3.18, 27.71], [-2.31, 5.6, 48.68], [2.61, 7.21, 48.69], [-2.07, 7.99, 47.8], [-4.32, 4.81, 47.47], [1.48, 7.85, 47.5], [-1.18, 4.96, 47.5], [0.16, 6.4, 47.7], [-2.06, 3.23, 47.49], [2.27, 7.17, 46.02], [0.04, 8.84, 46.28], [-1.95, 5.62, 46.01], [0.29, 3.97, 46.26], [-2.08, 3.24, 44.7], [0.15, 6.4, 44.69], [-3.24, 6.46, 44.76], [-0.95, 9.53, 44.75], [-4.31, 4.81, 44.77], [-2.05, 7.97, 44.7], [-2.06, 5.6, 43.31], [0.18, 4.02, 43.34], [2.41, 7.18, 43.34], [0.18, 8.77, 43.31], [-2.09, 8.0, 41.91], [-4.34, 4.83, 41.91], [1.23, 8.02, 41.91], [-1.0, 4.85, 41.91], [0.17, 6.39, 41.91], [-2.04, 3.21, 41.91], [2.41, 7.18, 40.48], [0.18, 8.77, 40.5], [-2.06, 5.6, 40.5], [0.18, 4.02, 40.48], [-2.09, 3.25, 39.08], [0.13, 6.41, 39.08], [-3.24, 6.44, 39.08], [-1.0, 9.6, 39.08], [-4.3, 4.81, 39.07], [-2.04, 7.95, 39.07], [-2.06, 5.6, 37.65], [0.18, 4.02, 37.67], [2.41, 7.18, 37.67], [0.18, 8.77, 37.64], [-2.09, 8.0, 36.24], [-4.34, 4.83, 36.24], [1.23, 8.02, 36.24], [-1.0, 4.85, 36.24], [0.17, 6.39, 36.24], [-2.04, 3.21, 36.24], [2.37, 7.18, 34.77], [0.16, 8.77, 34.8], [-2.06, 5.6, 34.79], [0.17, 4.03, 34.77], [-2.09, 3.23, 33.43], [0.15, 6.43, 33.48], [-3.21, 6.42, 33.5], [-0.99, 9.55, 33.36], [-4.32, 4.84, 33.42], [-2.04, 7.95, 33.34], [-2.23, 5.6, 31.89], [0.14, 3.96, 31.92], [2.55, 7.2, 31.89], [0.18, 8.84, 31.91], [-2.07, 8.05, 30.35], [-4.34, 4.77, 30.73], [1.36, 7.89, 30.64], [-1.05, 4.9, 30.7], [0.18, 6.41, 31.02], [-2.06, 3.24, 30.49], [1.71, 7.01, 29.02], [-1.28, 5.82, 29.08], [-6.78, 8.76, 48.68], [-1.87, 10.38, 48.69], [2.4, 4.82, 47.8], [0.15, 1.65, 47.47], [-2.99, 11.01, 47.5], [-5.65, 8.12, 47.5], [-4.31, 9.56, 47.7], [-6.54, 6.4, 47.49], [-2.2, 10.33, 46.02], [-4.43, 12.0, 46.28], [-6.42, 8.78, 46.01], [-4.18, 7.14, 46.26], [-6.55, 6.4, 44.7], [-4.32, 9.57, 44.69], [1.23, 3.3, 44.76], [3.53, 6.36, 44.75], [0.17, 1.65, 44.77], [2.43, 4.8, 44.7], [-6.54, 8.76, 43.31], [-4.3, 7.19, 43.34], [-2.06, 10.34, 43.34], [-4.3, 11.93, 43.31], [2.38, 4.83, 41.91], [0.13, 1.67, 41.91], [-3.24, 11.18, 41.91], [-5.48, 8.02, 41.91], [-4.3, 9.55, 41.91], [-6.52, 6.37, 41.91], [-2.06, 10.34, 40.48], [-4.3, 11.93, 40.5], [-6.54, 8.76, 40.5], [-4.3, 7.19, 40.48], [-6.57, 6.41, 39.08], [-4.34, 9.58, 39.08], [1.23, 3.27, 39.08], [3.47, 6.44, 39.08], [0.17, 1.64, 39.07], [2.43, 4.79, 39.07], [-6.54, 8.76, 37.65], [-4.3, 7.19, 37.67], [-2.06, 10.34, 37.67], [-4.3, 11.93, 37.64], [2.38, 4.83, 36.24], [0.13, 1.67, 36.24], [-3.24, 11.18, 36.24], [-5.48, 8.02, 36.24], [-4.3, 9.55, 36.24], [-6.52, 6.37, 36.24], [-2.12, 10.33, 34.74], [-4.34, 11.95, 34.84], [-6.51, 8.78, 34.77], [-4.28, 7.18, 34.83], [-6.56, 6.4, 33.46], [-4.32, 9.58, 33.45], [1.26, 3.26, 33.39], [3.49, 6.41, 33.48], [0.17, 1.64, 33.42], [2.39, 4.82, 33.34], [-6.6, 8.77, 31.85], [-4.34, 7.26, 32.1], [-2.03, 10.34, 31.87], [-4.28, 11.87, 32.1], [2.37, 4.76, 30.46], [0.17, 1.68, 30.76], [-3.33, 11.27, 30.68], [-5.29, 7.87, 30.71], [-4.3, 9.56, 30.6], [-6.55, 6.4, 30.61], [-4.41, 12.24, 29.46], [-4.24, 6.88, 29.43]], "relaxed_positions_A": [[-2.23, 9.43, 7.59], [-4.47, 7.83, 7.57], [-2.23, 6.23, 7.31], [-4.47, 6.32, 9.67], [-2.24, 11.07, 9.73], [-4.47, 9.5, 9.69], [-2.24, 9.49, 11.94], [-4.47, 7.91, 11.94], [-2.24, 6.33, 11.94], [-4.47, 6.33, 14.17], [-2.24, 11.07, 14.17], [-4.47, 9.49, 14.17], [-2.24, 9.49, 16.41], [-4.47, 7.91, 16.41], [-2.24, 6.33, 16.41], [-4.47, 6.33, 18.65], [-6.71, 4.75, 18.65], [-4.47, 9.49, 18.65], [-2.24, 9.49, 20.88], [-4.47, 7.91, 20.88], [-2.24, 6.33, 20.88], [-4.47, 6.31, 23.1], [-2.24, 11.07, 23.12], [-4.48, 9.51, 23.08], [-2.25, 9.49, 25.38], [-4.47, 7.89, 25.25], [-2.21, 6.34, 25.36], [-4.44, 6.36, 27.55], [-2.25, 11.0, 27.5], [-4.52, 9.49, 27.45], [-6.71, 9.43, 7.59], [0.01, 1.5, 7.57], [-6.7, 6.23, 7.31], [-4.47, 12.65, 9.67], [2.24, 4.74, 9.73], [0.0, 3.17, 9.69], [2.24, 3.16, 11.94], [0.0, 1.58, 11.94], [-6.71, 6.33, 11.94], [-8.95, 6.33, 14.17], [2.24, 4.75, 14.17], [0.0, 3.16, 14.17], [2.24, 3.16, 16.41], [0.0, 1.58, 16.41], [-6.71, 6.33, 16.41], [0.0, 0.0, 18.65], [2.24, 4.75, 18.65], [0.0, 3.16, 18.65], [-6.71, 9.49, 20.88], [0.0, 1.58, 20.88], [-6.71, 6.33, 20.88], [-4.48, 12.65, 23.11], [2.22, 4.76, 23.09], [-0.01, 3.18, 23.09], [-6.74, 9.44, 25.27], [-0.01, 1.56, 25.27], [-6.72, 6.33, 25.36], [4.39, 6.25, 27.55], [2.19, 4.62, 27.3], [-0.0, 3.06, 27.62], [-2.23, 3.11, 7.59], [0.01, 7.83, 7.57], [2.25, 6.23, 7.31], [0.0, 6.32, 9.67], [-2.24, 4.74, 9.73], [-4.47, 3.17, 9.69], [-2.24, 3.16, 11.94], [0.0, 7.91, 11.94], [2.24, 6.33, 11.94], [0.0, 6.33, 14.17], [-2.24, 4.75, 14.17], [-4.47, 3.16, 14.17], [-2.24, 3.16, 16.41], [0.0, 7.91, 16.41], [2.24, 6.33, 16.41], [0.0, 6.33, 18.65], [-2.24, 4.75, 18.65], [-4.47, 3.16, 18.65], [-2.24, 3.16, 20.88], [0.0, 7.91, 20.88], [2.24, 6.33, 20.88], [-0.02, 6.35, 23.15], [-2.24, 4.75, 23.12], [-0.0, 9.49, 23.13], [-2.24, 3.18, 25.4], [-0.01, 7.94, 25.42], [2.21, 6.37, 25.3], [0.18, 6.43, 27.83], [-2.27, 4.69, 27.44], [-4.48, 3.19, 27.76], [-2.29, 5.59, 48.71], [2.62, 7.21, 48.72], [-2.06, 7.98, 47.83], [-4.31, 4.81, 47.5], [1.5, 7.84, 47.53], [-1.16, 4.95, 47.53], [0.18, 6.39, 47.72], [-2.05, 3.22, 47.51], [2.29, 7.16, 46.04], [0.06, 8.83, 46.31], [-1.93, 5.61, 46.04], [0.31, 3.96, 46.29], [-2.07, 3.23, 44.73], [0.17, 6.4, 44.72], [-3.23, 6.46, 44.79], [-0.93, 9.52, 44.78], [-4.29, 4.8, 44.8], [-2.03, 7.96, 44.73], [-2.05, 5.59, 43.34], [0.19, 4.01, 43.36], [2.43, 7.17, 43.37], [0.19, 8.76, 43.34], [-2.08, 7.99, 41.94], [-4.33, 4.82, 41.94], [1.25, 8.01, 41.94], [-0.99, 4.85, 41.94], [0.19, 6.38, 41.93], [-2.03, 3.2, 41.93], [2.43, 7.17, 40.51], [0.19, 8.76, 40.53], [-2.05, 5.59, 40.53], [0.19, 4.01, 40.51], [-2.08, 3.24, 39.11], [0.15, 6.41, 39.11], [-3.23, 6.43, 39.11], [-0.99, 9.59, 39.11], [-4.29, 4.8, 39.1], [-2.03, 7.95, 39.1], [-2.05, 5.59, 37.67], [0.19, 4.01, 37.7], [2.43, 7.17, 37.7], [0.19, 8.76, 37.67], [-2.08, 7.99, 36.27], [-4.33, 4.82, 36.27], [1.25, 8.01, 36.27], [-0.99, 4.85, 36.27], [0.19, 6.38, 36.27], [-2.03, 3.2, 36.27], [2.38, 7.18, 34.8], [0.17, 8.77, 34.84], [-2.05, 5.6, 34.82], [0.18, 4.03, 34.79], [-2.08, 3.23, 33.44], [0.16, 6.42, 33.51], [-3.2, 6.41, 33.53], [-0.97, 9.55, 33.4], [-4.31, 4.83, 33.45], [-2.04, 7.94, 33.38], [-2.22, 5.59, 31.91], [0.15, 3.95, 31.94], [2.57, 7.2, 31.91], [0.19, 8.83, 31.96], [-2.05, 8.01, 30.45], [-4.32, 4.77, 30.77], [1.37, 7.89, 30.66], [-1.04, 4.88, 30.73], [0.19, 6.39, 31.06], [-2.08, 3.23, 30.54], [1.7, 6.98, 29.06], [-1.26, 5.83, 29.13], [-6.77, 8.75, 48.71], [-1.85, 10.37, 48.72], [2.42, 4.81, 47.83], [0.17, 1.64, 47.5], [-2.98, 11.0, 47.53], [-5.64, 8.11, 47.53], [-4.3, 9.55, 47.72], [-6.52, 6.39, 47.51], [-2.19, 10.33, 46.04], [-4.42, 11.99, 46.31], [-6.41, 8.77, 46.04], [-4.17, 7.13, 46.29], [-6.54, 6.39, 44.73], [-4.31, 9.56, 44.72], [1.25, 3.29, 44.79], [3.54, 6.35, 44.78], [0.18, 1.64, 44.8], [2.44, 4.79, 44.73], [-6.52, 8.75, 43.34], [-4.28, 7.18, 43.36], [-2.05, 10.34, 43.37], [-4.28, 11.92, 43.34], [2.4, 4.82, 41.94], [0.15, 1.66, 41.94], [-3.23, 11.18, 41.94], [-5.46, 8.01, 41.94], [-4.29, 9.54, 41.93], [-6.5, 6.36, 41.93], [-2.05, 10.33, 40.51], [-4.28, 11.92, 40.53], [-6.52, 8.75, 40.53], [-4.28, 7.18, 40.51], [-6.55, 6.4, 39.11], [-4.33, 9.57, 39.11], [1.25, 3.27, 39.11], [3.48, 6.43, 39.11], [0.19, 1.63, 39.1], [2.45, 4.78, 39.1], [-6.52, 8.75, 37.67], [-4.28, 7.18, 37.7], [-2.05, 10.34, 37.7], [-4.28, 11.92, 37.67], [2.4, 4.82, 36.27], [0.15, 1.66, 36.27], [-3.23, 11.18, 36.27], [-5.46, 8.01, 36.27], [-4.29, 9.54, 36.27], [-6.5, 6.36, 36.27], [-2.11, 10.33, 34.77], [-4.33, 11.95, 34.88], [-6.51, 8.78, 34.8], [-4.28, 7.18, 34.86], [-6.54, 6.39, 33.48], [-4.3, 9.57, 33.47], [1.27, 3.25, 33.43], [3.51, 6.4, 33.51], [0.19, 1.63, 33.46], [2.4, 4.82, 33.37], [-6.59, 8.76, 31.87], [-4.32, 7.25, 32.11], [-2.01, 10.35, 31.9], [-4.27, 11.86, 32.12], [2.38, 4.78, 30.53], [0.19, 1.66, 30.78], [-3.32, 11.24, 30.71], [-5.29, 7.86, 30.72], [-4.29, 9.56, 30.63], [-6.54, 6.4, 30.63], [-4.38, 12.22, 29.46], [-4.25, 6.87, 29.43]], "largest_force_eV_per_A": 0.023}, "notes_on_the_results": {"warnings": ["The slab of BaSrTi₂O₆ carries a field, by which its levels are put 0.15 eV lower at the interface than in its middle. The values are less sure for that.", "BaSrTi₂O₆'s bare levels, and so the dipole, are those of its partly filled plane, and may be far from a real surface's. So may the line-up, where the crystals hardly bond.", "In r²SCAN's narrower gaps the two crystals' bands overlap, so charge that passes between them may make the offsets too small.", "The joined cell has rearranged, moving an atom of O in BaSrTi₂O₆ by 2.3 Å, and another search could end elsewhere."]}, "run_times": ["structure search with the learned potential PET-MAD and D3 (230 atoms): 855 s on 16 vCPUs (AMD EPYC).", "r²SCAN+rVV10 potentials and edges of a bulk crystal in our DFT code, 2 runs (3 to 10 atoms): 10 s each on 16 vCPUs (AMD EPYC, Intel Xeon).", "HSE06 band edges of a bulk crystal in our DFT code, 2 runs (3 to 10 atoms): 9 to 11 s each on 16 vCPUs (AMD EPYC).", "r²SCAN+rVV10 relaxation of a slab in our DFT code, 3 runs (90 to 230 atoms): 80 to 880 s each on 16 vCPUs (AMD EPYC).", "r²SCAN+rVV10 single point of a slab in our DFT code, 3 runs (90 to 230 atoms): 113 to 478 s each on 16 vCPUs (Intel Xeon)."]}